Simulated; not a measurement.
{"capacitor": "A film of polar (Pca2₁) Hf₀.₅Zr₀.₅O₂ (001), 8 cation planes thick, at the polar bulk's lattice, between Zr-ended ZrB₂(0001) electrodes, polarised upwards, with one O moved from the film's outermost layer into the electrode at the bottom face", "model": "It's a periodic stack at 0 K, which starts as one domain with abrupt, coherent interfaces, though the search may move their outermost anions. One slab of the electrode joins the film's top to the next image's bottom, which shorts the capacitor. The cell's area is 79.2 Å², each plane has 6 of the film's cations, and the electrodes are strained onto it. The alloy is one ordered arrangement, with the same composition in every layer, so its gap can differ from a random alloy's. Unless a change is named, the film starts stoichiometric, with each face ending in half of a plane of O, one for each outermost cation. Polarisation is counted from the cubic fluorite's, with every O kept between its two planes of cations.", "method": "Plane-wave PAW DFT in VASP 6.6.1 at 520 eV, with 2 irreducible k-points, Gaussian smearing of 0.15 eV and no spin. For each face the learned potential PET-MAD proposed structures, from a basin-hopping search of the registry and the outermost atoms' places, at one orientation of the electrode. Where it found several low ones, they were ranked by three DFT steps each, in a film of 6 cation planes whose middle was held as in the bulk. The whole stack's atoms and its third cell vector were then relaxed in r²SCAN+rVV10, with PET-MAD proposing the steps. Every other method is a single point on that structure. In that relaxed stack PET-MAD tried 18 anions to take and 24 places for the atom. After three DFT steps its best starts had 0.00 eV, 0.02 eV and -0.63 eV (where the defect left its sort of site) over the one that was relaxed in r²SCAN+rVV10, as a neutral cell. The defect repeats every 79 Å² (1.3×10¹⁴ cm⁻²), with its nearest image 5.2 Å away. A defect can trade electrons with the electrodes, and a charged one is then a sheet of charge, which can cost more than a dilute one would. No atom enters or leaves the cell. Where atoms took each other's sites, the defect is given where it ended. The emptied site is carried with the cation planes beside it. The bands' shifts are those of the electrostatic potential at the cations. A barrier is the distance from the Fermi level to the film's band edge, extrapolated to its outermost cations along the straight line of the electrostatic potential at its middle's atoms, whose slope is the field. In a polar (001) fluorite that line is fitted with a tail from each face, which falls to 31% a plane, so its field is the one that the middle would have without the faces' distortions. r²SCAN+rVV10's edges are those of a crystal that repeats the film's middle, on a Γ-centred mesh and without spin–orbit coupling. A layer's offset is null where it lacks a fifth or more of the bulk's anions. The outermost layer has the O on both sides of the outermost cations.", "known_errors": "Against measurements of which electrode takes more oxygen from Hf₀.₅Zr₀.₅O₂, three of four pairs are in the right order, which just misses our mark. TiN rightly comes before RuO₂, Mo and Pt, but W wrongly comes after Pt, by 0.3 eV (9%). Faces of nearly the same energy can have very different barriers, and the search can miss a lower one. Between HfO₂, Hf₀.₅Zr₀.₅O₂ and ZrO₂ on one electrode, beyond the usual shift between those films, 30% of the barriers differed by over 0.25 eV (14% of their mean), and the worst by 2.5 eV, which can reverse the change on switching. So such a difference may come from the face that was found, and not from the film or electrode.", "numerical_checks": "The relaxation took 9 DFT points, and left a largest force of 0.033 eV/Å. A single point with spin kept some moments, but changed the energy by under 0.005 eV a cell, which is too little to tell whether the stack is magnetic.", "the_film's_bulk": {"lattice": "stress-free", "atoms_in_its_cell": 12, "that_cell's_r²SCAN+rVV10_edges_A": [5.245, 5.035, 5.057], "angles_deg": [90.0, 90.0, 90.0], "gaps_eV": {"r²SCAN+rVV10": 4.59, "PBEsol": 4.03, "LDA": 3.97, "RPBE": 4.14, "TASK": 5.33, "HSE06": 5.75}, "the_polar_phase's_r²SCAN+rVV10_polarisation_across_the_film_uC_per_cm2": 54.7, "its_PBEsol_optical_permittivity": 5.22}, "the_electrodes": {"crystal": "AlB₂-type ZrB₂", "face": "Zr-ended ZrB₂(0001)", "r²SCAN+rVV10_bulk_a_b_c_A": [3.165, 3.165, 3.546], "principal_strains_to_fit_the_film_percent": [-4.3, -4.6], "atomic_planes": 7, "atoms_in_its_first_plane": {"Zr": 10}}, "energy_to_make_it_eV": {"r²SCAN+rVV10": 7.97, "PBEsol": 7.62, "LDA": 7.51, "RPBE": 7.74, "the_methods_agree_in_sign": "yes", "PBEsol_on_a_finer_k-mesh": 7.59}, "without_the_defect": {"outcome": "It stays polar, with 89% of the bulk's polarisation across its middle, though at a face it became distorted.", "r²SCAN+rVV10_barriers_at_the_bottom_and_top_eV": {"for_electrons": [1.02, 0.31], "for_holes": [3.57, 4.28]}, "r²SCAN+rVV10_upward_field_MV_per_cm": -4.1}, "r²SCAN+rVV10_surroundings": {"the_emptied_site": {"height_above_the_bottom_cation_plane_A": -1.51, "its_nearest_atoms_before_A": "Hf 2.09; Zr 2.21; Zr 2.29; Zr 2.33; O 2.66; O 2.80; O 2.85; Zr 2.85", "and_after_A": "Hf 2.10; Zr 2.15; Zr 2.33; Zr 2.36; O 2.58; O 2.76; O 2.82; Zr 2.85"}, "the_moved_or_added_atom": {"height_above_the_bottom_cation_plane_A": -5.89, "its_nearest_atoms_A": "B 1.44; Zr 1.99; Zr 2.00; Zr 2.01; B 2.28; B 2.30; B 2.37; B 2.65", "Bader_charge_e": -1.5, "depth_past_the_electrode's_first_plane_of_metal_A": 2.96}, "electrons_that_the_electrode's_own_atoms_gain_at_the_bottom_and_top_by_Bader": [-0.72, -0.01], "cation_planes_from_the_bottom": {"height_A": [0.0, 2.49, 5.03, 7.56, 10.09, 12.63, 15.13, 17.45], "cations'_offset_above_their_layer's_anions_A": [null, 0.24, 0.26, 0.26, 0.26, 0.26, 0.17, null], "that_offset_in_the_bulk_A": [0.29, 0.29, 0.29, 0.29, 0.29, 0.29, 0.29, 0.29], "states_at_the_Fermi_level_per_eV_and_cation": [0.1, 0.0068, 0.00072, 0.0004, 0.002, 0.031, 0.067, 0.25], "cations'_mean_Bader_charge_e": [2.11, 2.67, 2.67, 2.67, 2.67, 2.62, 2.54, 2.0], "that_offset_without_the_defect_A": [null, 0.24, 0.26, 0.26, 0.26, 0.26, 0.17, null], "the_defect's_shift_of_the_bands_against_the_Fermi_level_eV": [0.16, 0.06, 0.04, 0.03, 0.01, 0.0, 0.0, 0.0]}}, "r²SCAN+rVV10_structure": {"formula": "O96Hf24Zr64B60", "cell_A": [[5.245, 0.0, 0.0], [0.005, 15.105, 0.0], [-0.931, -1.596, 34.14]], "only_these_atoms_are_printed": "those within 4.5 Å of the defect", "the_emptied_site_x_y_z_A": [3.6, 9.61, -1.51], "atoms_x_y_z_A": "B 3.45 0.65 -8.54; B 5.18 0.65 -8.48; B 0.84 14.24 -8.46; B 0.84 2.17 -8.46; B 5.23 3.69 -8.46; B 5.22 12.72 -8.45; B 2.59 14.25 -8.45; B 2.59 2.16 -8.45; B 3.47 12.73 -8.44; B 3.48 3.68 -8.44; Zr 1.60 0.66 -6.70; Zr 4.38 2.24 -6.67; Zr 4.38 14.19 -6.67; Zr 1.74 12.74 -6.59; Zr 1.74 3.66 -6.57; O 3.42 0.67 -5.89; B 5.23 12.73 -4.78; B 0.86 11.20 -4.78; B 0.85 8.20 -4.78; B 2.61 11.20 -4.77; B 3.48 9.69 -4.77; B 5.23 9.69 -4.77; B 2.60 8.19 -4.77; B 3.46 6.69 -4.76; B 3.48 12.73 -4.75; B 3.48 3.66 -4.71; B 5.22 3.67 -4.71; B 0.88 14.25 -4.70; B 0.88 2.16 -4.63; B 0.08 0.66 -4.49; B 2.59 14.19 -4.49; B 3.51 0.66 -4.46; B 2.58 2.24 -4.42; Zr 4.37 11.20 -3.02; Zr 1.70 12.64 -3.00; Zr 1.67 6.75 -3.00; Zr 1.74 9.67 -2.96; Zr 4.40 14.17 -2.94; Zr 4.36 8.20 -2.94; Zr 1.76 0.62 -2.81; Zr 4.38 2.21 -2.80; O 3.46 12.64 -1.60; O 0.93 11.16 -1.50; O 0.79 8.33 -1.41; Hf 5.10 9.90 -0.08; Zr 2.38 7.49 -0.04; Zr 2.26 12.49 0.03; O 3.37 10.92 0.70; O 3.33 5.87 0.72; O 0.71 11.46 0.97; O 3.98 8.50 1.06; O 1.33 8.93 1.15; Zr 2.66 9.98 2.44"}, "run_times": ["r²SCAN+rVV10 relaxation of the film's bulk crystal in VASP (12 atoms): 974 s on 32 vCPUs (AMD EPYC).", "r²SCAN+rVV10, PBEsol, LDA, RPBE, TASK band edges of the film's bulk crystal in VASP (12 atoms): 110 s on 32 vCPUs (AMD EPYC).", "HSE06 band edges of the film's bulk crystal in VASP (12 atoms): 2,856 s on 32 vCPUs (AMD EPYC).", "r²SCAN+rVV10 Berry phases and PBEsol optical permittivity of the film's bulk crystal in VASP (12 atoms): 1,084 s on 32 vCPUs (AMD EPYC).", "r²SCAN+rVV10 relaxation of an electrode's bulk crystal in VASP (3 atoms): 338 s on 16 vCPUs (AMD EPYC).", "search for an interface's structure with the learned potential PET-MAD, 2 runs (172 atoms): 930 to 1,009 s each on 32 vCPUs (AMD EPYC).", "first relaxation of a capacitor with the learned potential PET-MAD, 8 runs (208 to 244 atoms): 19 to 26 s each on 8 vCPUs (AMD EPYC, Intel Xeon).", "r²SCAN+rVV10 relaxation of a capacitor in VASP, with steps from PET-MAD, 12 runs (208 to 244 atoms): 1,961 to 29,631 s each on 32 vCPUs (AMD EPYC, Intel Xeon).", "search for a defect's site with the learned potential PET-MAD (244 atoms): 486 s on 32 vCPUs (AMD EPYC).", "r²SCAN+rVV10 single point of a capacitor in VASP, with Bader charges by critic2, 2 runs (244 atoms): 1,312 to 1,648 s each on 32 vCPUs (AMD EPYC, Intel Xeon).", "PBEsol, LDA, RPBE single points of a capacitor in VASP, 2 runs (244 atoms): 1,537 to 2,364 s each on 32 vCPUs (AMD EPYC, Intel Xeon).", "PBEsol single point of a capacitor in VASP, 2 runs (244 atoms): 1,378 to 2,133 s each on 32 vCPUs (AMD EPYC, Intel Xeon).", "r²SCAN+rVV10 single point of a capacitor with spin in VASP, 2 runs (244 atoms): 5,097 to 6,195 s each on 32 vCPUs (AMD EPYC).", "TASK single point of a capacitor in VASP (244 atoms): 1,786 s on 32 vCPUs (AMD EPYC).", "r²SCAN+rVV10 band edges and Berry phase of a crystal that repeats the film's middle in VASP (12 atoms): 101 s on 32 vCPUs (AMD EPYC)."]}